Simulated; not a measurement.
{"formula": "KAcW2O8", "space_group": "C2/m", "property": "orbital make-up of the electronic states", "method": {"name": "r²SCAN, with Löwdin's projections of the states", "program": "our DFT code", "known_error": "In our tests on 61 crystals, our DFT code and VASP agreed within 0.05 eV on a centre and 1 point on a share nine times in ten, but another choice of orbitals often changes a share by 10 to 60% of itself, and typically moves a centre by 0.1 eV, or by 0.3 for an early metal's d and 0.7 for a metal's p."}, "notes": ["Our DFT code projects the states on free atoms' orbitals, made orthogonal by Löwdin's method, and our own script averages over energy, so counts and shares are approximate.", "A shell's centre is the mean energy of the middle 80% of its filled states, over all its element's atoms, and its marks are the means around their 10% and 90% points. Its count includes its share of the bonds, so a formally empty shell has one too.", "What a shell has below the lowest energy that is counted, as in the 2s bands of N, O and F, is left out, so its count can be short.", "Energies are from the valence-band top, and states are counted down to −12 eV, or −17 for K 3p. A shell may have gaps between its marks, so its centre is a mean and needn't be a level. Weight in a distant band can pull a mark far out, and the centre too.", "The shares of the highest filled and the lowest empty state are means over any states that are degenerate with them. Those within 0.3 eV can differ, since a flatter band nearby can outweigh that state.", "The rest of the states lies in shells that aren't named, such as most elements' outer s, or in no orbital, as between the atoms. Most metals' empty p shells aren't projected on, so their neighbours' counts and shares take in part of that weight.", "The d shell of Ac is wide enough to take in part of the neighbours' states, so its weight in the filled states can be too high.", "The f shell of Ac is empty in the free atom, so its count is mixed in from other states, and its weight in the filled states depends much on the projection.", "These states are calculated without spin–orbit coupling, which would split W 5d.", "The remaining notes are on the crystal's structure and ground state.", "In a wide-gap oxide of Ti, V, Nb, Ta, Mo or W, the gap in r²SCAN is typically 0 to 15% below the measured edge of absorption, by our tests."], "caution": "The crystal's structure or ground state is in some doubt; see the notes after the results.", "structure": {"cell": {"a": 10.57, "b": 11.166, "c": 7.696, "beta": 127.11}, "sites": [["K", "4i", 0.1949, 0, 0.5293], ["Ac", "4g", 0, 0.1997, 0], ["W", "4h", 0, 0.3392, 0.5], ["W", "4i", 0.2983, 0, 0.0579], ["O", "4i", 0.0807, 0, 0.8993], ["O", "4i", 0.4873, 0, 0.6592], ["O", "8j", 0.0473, 0.2415, 0.3652], ["O", "8j", 0.1756, 0.3777, 0.066], ["O", "8j", 0.2134, 0.3777, 0.7342]], "relaxed_in": "r²SCAN", "starting_structure": "a guess, made by putting other elements into another crystal's structure, and relaxing or resizing it with learned potentials"}, "values": {"filled_shells": {"K 3p": {"electrons_per_atom": 6.0, "centre_eV": -11.28, "lower_mark_eV": -11.3, "upper_mark_eV": -11.2}, "Ac 6d": {"electrons_per_atom": 1.0, "centre_eV": -2.84, "lower_mark_eV": -4.7, "upper_mark_eV": -0.8}, "Ac 5f": {"electrons_per_atom": 0.4, "centre_eV": -2.16, "lower_mark_eV": -4.3, "upper_mark_eV": -0.5}, "W 5d": {"electrons_per_atom": 3.1, "centre_eV": -3.78, "lower_mark_eV": -4.9, "upper_mark_eV": -2.4}, "O 2p": {"electrons_per_atom": 4.8, "centre_eV": -2.04, "lower_mark_eV": -4.4, "upper_mark_eV": -0.4}}, "shares_within_0.3_eV_of_the_valence_band_top_percent": {"O 2p": 96, "Ac 5f": 1, "Ac 6d": 1, "W 5d": 1, "the rest": 2}, "shares_within_0.3_eV_of_the_conduction_band_bottom_percent": {"W 5d": 62, "O 2p": 28, "Ac 6d": 5, "Ac 5f": 1, "the rest": 5}, "shares_of_the_highest_filled_state_percent": {"O 2p": 96, "W 5d": 1, "Ac 5f": 1, "the rest": 3}, "shares_of_the_lowest_empty_state_percent": {"W 5d": 56, "O 2p": 28, "Ac 6d": 10, "the rest": 6}}, "ground_state": {"method": "r²SCAN", "program": "our DFT code", "energy_above_hull_meV_per_atom": 0, "magnetic_order": "none"}, "notes_on_the_results": {"notes": ["The highest energy at which K 3p holds most of the states is −11.17 eV, and the next band begins 6.05 eV above that.", "The remaining notes are on the crystal's structure and ground state.", "Learned potentials relaxed some other structures of this formula and put them higher, and DFT didn't calculate them, so one may still be lower."]}, "run_times": {"this_property": ["Our DFT code, r²SCAN single point with density of states (24 atoms, 4×4×4 k-mesh, 9×9×9 k-mesh for the density of states): 2.0 min on 16 vCPUs (Intel Xeon)."]}}